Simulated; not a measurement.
{"series": "Pairs of Mg on a site of Ga with a defect on a site of P in zinc-blende GaP, at the charge -2", "what_changes": "the partner", "about": "These values are gathered from the members' own records, and the series may have further members that aren't given here. A pair of members is compared in the methods that have both. The methods disagree on it if two put it in opposite orders, each by more than any stated margin, and it's otherwise too close to tell if one is within that margin. Signs are counted likewise. A percentage is null where the mean size is within the margin. Agreement between methods doesn't show that they're right.", "quantities": [{"quantity": "the relaxation volume with the Fermi level tied to the valence band's edge, in Å³", "methods_and_checks": ["Plane-wave PAW DFT, from supercells' stresses, with each method on its own lattice. Against measurements, and as a share of their mean size, HSE06 missed the volumes of 12 dopants in Si, Ge, GaAs and diamond by 20% on average, the pressure shifts of 16 levels in Si, Ge, GaAs and InP by 19%, and the traceless dipoles of 6 defects in Si and diamond by 26%, with every clear sign right. Most of those levels' shifts are largely the band's own. No other host was checked, and so no oxide or nitride."], "members": [{"member": "O on a site of P", "HSE06": -8.9, "DD-r²SCAN": -8.6, "r²SCAN": -8.9}, {"member": "a vacancy of P", "HSE06": -14.7, "DD-r²SCAN": -14.3, "r²SCAN": -14.7}], "agreement": {"margin": 0.7, "all methods": {"on_each_member's_sign": {"agree": 2, "disagree": 0}, "on_each_pair's_order": {"agree": 1, "disagree": 0}}, "DD-r²SCAN against HSE06": {"on_each_member's_sign": {"agree": 2, "disagree": 0}, "on_each_pair's_order": {"agree": 1, "disagree": 0}, "mean_difference": 0.35, "mean_absolute_difference_as_percent_of_the_mean_size": 3.0, "mean_absolute_difference_in_changes_between_members_as_percent_of_their_mean_size": 1.7}, "r²SCAN against HSE06": {"on_each_member's_sign": {"agree": 2, "disagree": 0}, "on_each_pair's_order": {"agree": 1, "disagree": 0}, "mean_difference": 0.0, "mean_absolute_difference_as_percent_of_the_mean_size": 0.0, "mean_absolute_difference_in_changes_between_members_as_percent_of_their_mean_size": 0.0}}}]}